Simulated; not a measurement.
{"formula": "EuAcS2", "space_group": "P4/mmm", "property": "plasma frequency and Fermi velocity", "method": {"name": "r²SCAN+rVV10", "program": "The DFT code and BoltzTraP2 26.3.1", "known_error": "In our tests on 28 metals, its plasma frequencies missed the measured ones by 13% in the median and were mostly too high, most of all in the magnets Fe and FeSn, at 1.7 and 2.6 times the measured."}, "notes": ["BoltzTraP2 interpolated the bands from 2944 irreducible k-points. The sums over the Fermi surface are at 300 K, without spin–orbit coupling, averaged over magnetic domains. The plasma frequency is Drude's, unscreened. All electrons are taken to have one mean free path λ, which isn't calculated. Correlations that make electrons heavier are left out.", "These are the figures of the magnetic order that is given, and can change much with that order.", "The remaining notes are on the crystal's structure and ground state.", "r²SCAN puts Eu's filled 4f levels too high, which narrows the gap of a compound of divalent Eu or closes it, and its volume can be 5% too small."], "caution": "The crystal's structure or ground state is in some doubt; see the notes after the results.", "structure": {"cell": {"a": 4.229, "c": 5.974}, "sites": [["Eu", "1a", 0, 0, 0], ["Ac", "1d", 0.5, 0.5, 0.5], ["S", "1b", 0, 0, 0.5], ["S", "1c", 0.5, 0.5, 0]], "relaxed_in": "r²SCAN+rVV10", "starting_structure": "a guess, made by putting other elements into another crystal's structure, and relaxing or resizing it with learned potentials"}, "values": {"plasma_frequency_eV": 3.84, "rms_fermi_velocity_1e5_m_per_s": 6.99, "resistivity_times_mean_free_path_1e-16_ohm_m2": 24.3, "lowest_plasma_frequency_eV": 3.6, "highest_plasma_frequency_eV": 4.28, "resistivity_times_mean_free_path_along_best_axis_1e-16_ohm_m2": 20.0, "resistivity_times_mean_free_path_along_worst_axis_1e-16_ohm_m2": 27.3}, "ground_state": {"method": "r²SCAN+rVV10", "program": "dft", "energy_above_hull_meV_per_atom": 12, "magnetic_order": "antiferromagnetic"}, "notes_on_the_results": {"notes": ["The plasma frequency is 3.60 eV in the ab plane and 4.28 along c, with a root mean square of 3.84. On their own k-mesh, these sums have 0.31 states per eV and atom at the Fermi level.", "The resistivity times λ is 27.3 × 10⁻¹⁶ Ω m² in the ab plane and 20.0 along c, with a harmonic mean of 24.3.", "The remaining notes are on the crystal's structure and ground state.", "r²SCAN+rVV10 can choose the wrong magnetic order in a metal."]}, "run_times": {"this_property": ["r²SCAN+rVV10 single point with band energies, 12 runs (8 atoms, 1,008 k-points, spin-polarised): from 42 s (bands at 69 k-points) to 3.0 min (bands at 982 k-points) on 16 vCPUs (Intel Xeon), summing to 24 min.", "BoltzTraP2, band interpolation and Boltzmann transport, 5 runs (8 atoms, 8 bands): from 10 s (430 irreducible k-points) to 71 s (2,944 irreducible k-points) on 4 vCPUs (AMD EPYC), summing to 2.0 min.", "Together these used 6.4 vCPU-hours."]}}